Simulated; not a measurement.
{"reaction": "Ru(C2H5)Cp(CO)2 + cyclo[OSiH2OSiH2] → Ru(OSiH2OSiH2CH2CH3)Cp(CO)2", "site": "cyclo[OSiH2OSiH2] stands for a siloxane ring of two Si. The surface is silica.", "what": "Exchange, which opens the ring. It breaks Ru–C and Si–O, and makes Ru–O and Si–C.", "abbreviations": {"Cp": "cyclopentadienyl, C5H5"}, "about": "In area-selective deposition, unwanted growth often starts at a few sites or flaws of the surface that should stay bare. This is one first reaction at such a site, of a precursor, a fragment of one, an inhibitor, a co-reactant or a by-product. The second reactant is a small molecule that stands for one site of a surface, and its other groups only cap the bonds that would go on into the solid. It's free in the gas, so it lacks the solid's stiffness, crowding and neighbouring sites, and a cap that bends round and binds can set a value or a trend. Each molecule is taken as a monomer, though some dimerise, as many of Al's do. The entropies and rates are those of two free molecules, so they don't give a chance of sticking to a surface. The reaction was listed by rule, so the same pair may react faster in another way, and its molecules may never have been made. A complex may be held by a cap, and needn't be the lowest. Formulas show which atoms were joined at the start, and no multiple bonds.", "method": {"program": "PySCF 2.15.1, in Gaussian basis sets with density fitting. Elements beyond Kr have scalar-relativistic core potentials, and lighter ones no relativity.", "search": "The learned potential OrbMol-v2 searched each molecule's shapes, conformers and spins. It sought the path from random guesses with the bonds half made, and by drawing the free molecules together, and followed each saddle down on both sides. Isomers of one complex are taken to interconvert freely.", "structures": "The lowest few forms of each molecule and the lowest path's saddles were relaxed in ωB97X-D3(BJ), in def2-TZVP with def2-SVP on C and H. So were that path's intermediates, and the reactants' complex and the deepest one where the potential binds them by over 34 kJ/mol, in one whole spin. That functional also gave the harmonic vibrations (by finite differences), the dipoles, the Mayer bond orders and the Hirshfeld charges, whose free atoms are spherical, spin-restricted Hartree–Fock ones.", "energies": "Single points on those structures in def2-TZVPD, with no counterpoise correction. ωB97M-V is the main method, and each molecule has the spin that is lowest in it. Open shells are unrestricted, and so is a singlet saddle, pair's complex or molecule with a partly filled d shell, where ωB97X-D3(BJ) finds that lower. Those states were tested for stability only in that functional, from which the others start. The d⁰ molecules of Cr, Ru and Os were tested too, unless a doubt says otherwise, but are taken as open shells only where all four functionals prefer that by 8 kJ/mol or more, since exact exchange favours it. Other singlet molecules are restricted and untested. r²SCAN has no exact exchange, and usually puts barriers too low. Spin–orbit coupling is left out, but for the levels of free O, OH and halogen atoms, which are from separate first-order PBE0 runs in our DFT code.", "thermal_terms": "Ideal gases at 1 bar, of rigid rotors with unscaled harmonic vibrations, each in one conformer. The entropy of modes under about 100 cm⁻¹ is damped by Grimme's formula. All the methods share these terms.", "rates": "Transition-state theory from the free reactants over each saddle, with Eckart's tunnelling. That is in series with their meeting, as hard spheres 5 Å across, and with the products' parting, by detailed balance with such a meeting (or for a single product, with its falling apart at kT/h). They're forward rates, in the limit of high pressure, with any complex in a steady state. An error of 10 kJ/mol changes one eightfold at 300 °C. The shared entropies' error can be tenfold too, and isn't in the spread."}, "known_errors": ["Against measurements on small molecules, ωB97M-V missed three of our five marks. Its reaction enthalpies are off by 7 kJ/mol on average (8%) in 27 cases with no transition metal, which passed, and by 20 (24%) in 14 with one, which missed. Its 16 rates of abstraction are off threefold on average, which passed. Its 12 other rates are off twentyfold, and their changes between like cases by 106%, which missed. The worst are its only two of transition metals: Ti(NMe2)4 with NH3 is ten million times too slow, for no known reason, and Fe(CO)4 with H2, which changes spin, 20,000 times too fast. Its 20 activation energies are off by 7 kJ/mol (42%), which missed. In that order CCSD(T), which lacks that Ti case, is off by 6%, 16%, elevenfold, eightfold and 21%. Four more cases have no calculated rate. Nearly all the rates are of silanes and germanes, and none is of Mo, W, Ru, Rh or Ir, nor of an exchange between centres, a silylation, an addition to an oxo or a transfer of O.", "In 47 random cases with a rate, most of them small, a separate search from other random starts gave one over ten times higher in 1 (2%), by 300,000 times, and over ten times lower in 2.", "DFT refines only the potential's lowest saddle for a stage, unless that fails. ", "No site's model was checked against a measurement on a surface. So a small difference between two sites may be chance."], "molecules": {"Ru(C2H5)Cp(CO)2": {"spin": "singlet", "reacting_bonds": ["Ru–C 2.13 Å, order 0.91"], "charges_e": ["Ru +0.33"], "dipole_D": 2.94, "symmetry_number": 1}, "cyclo[OSiH2OSiH2]": {"spin": "singlet", "reacting_bonds": ["Si–O 1.68 Å, order 1.06"], "charges_e": ["Si +0.50"], "dipole_D": 0.0, "symmetry_number": 4}, "Ru(OSiH2OSiH2CH2CH3)Cp(CO)2": {"spin": "singlet", "reacting_bonds": ["Ru–O 2.06 Å, order 0.63", "Si–C 1.87 Å, order 1.07"], "charges_e": ["Ru +0.40", "Si +0.39"], "dipole_D": 5.38, "symmetry_number": 1}}, "the_parted_bond_in_the_product": "Ru–C 4.25 Å, order 0.00", "reaction_enthalpy_at_298_K_kJ_mol": {"ωB97M-V": -39.0, "PW6B95-D3(BJ)": -32.8, "PBE0-D3(BJ)": -31.7, "r²SCAN-D4": -28.2, "range": "10.8 kJ/mol, 33% of their mean size", "signs": "agree"}, "of_which_zero_point_kJ_mol": 1.2, "reaction_entropy_at_298_K_J_mol_K": -146.1, "ωB97M-V_reaction_free_energy_at_1_bar_kJ_mol": {"100 °C": 16.9, "200 °C": 33.4, "300 °C": 50.0, "400 °C": 66.6}, "paths": [{"whole_spin": "singlet", "tries": 336, "path": "The lowest found. A lower one may exist.", "stages": [{"saddle_between": "the reactants' complex and the product, by descents in DFT", "imaginary_mode_cm-1": "183i", "enthalpy_over_the_free_reactants_at_298_K_kJ_mol": {"ωB97M-V": 173.7, "PW6B95-D3(BJ)": 170.6, "PBE0-D3(BJ)": 180.2, "r²SCAN-D4": 184.4, "range": "13.8 kJ/mol, 8% of their mean size", "signs": "agree"}, "of_which_zero_point_kJ_mol": -3.5, "entropy_at_298_K_J_mol_K": -175.7, "parting": ["Ru–C 3.04 Å, order 0.09", "Si–O 1.80 Å, order 0.76"], "forming": ["Ru–O 2.72 Å, order 0.14", "Si–C 1.94 Å, order 0.94"], "charge_on_the_first_reactants_atoms_e": 0.52, "structure_Å": "Ru 0.00 0.00 0.00; C 1.36 2.23 1.57; H 0.94 3.22 1.80; H 0.68 1.89 0.73; C 2.79 2.34 1.04; H 3.20 1.35 0.78; H 2.89 3.00 0.16; H 3.45 2.75 1.82; C -2.12 0.22 -0.51; H -2.46 0.87 -1.32; C -1.97 0.58 0.84; H -2.16 1.56 1.29; C -1.50 -0.59 1.57; H -1.26 -0.61 2.63; C -1.36 -1.65 0.66; H -1.01 -2.65 0.90; C -1.67 -1.15 -0.66; H -1.70 -1.73 -1.58; C 0.50 1.04 -1.50; O 0.71 1.65 -2.44; C 1.49 -1.20 -0.27; O 2.30 -1.97 -0.44; O 0.69 -0.35 4.25; Si 1.43 -1.41 3.31; H 2.70 -2.01 3.81; H 0.59 -2.55 2.81; O 1.69 -0.29 2.11; Si 1.07 1.07 3.09; H 2.04 1.72 4.02; H -0.37 1.52 3.24"}]}], "rates": {"°C": [100, 200, 300, 400], "log10_rate_constant_cm3_per_molecule_and_s": {"ωB97M-V": [-40.0, -34.7, -31.3, -28.9], "PW6B95-D3(BJ)": [-39.6, -34.4, -31.0, -28.6], "PBE0-D3(BJ)": [-40.9, -35.5, -31.9, -29.4], "r²SCAN-D4": [-41.5, -35.9, -32.3, -29.7], "range": [1.9, 1.5, 1.3, 1.1]}, "ωB97M-V_log10_chance_per_collision": [-30.4, -25.2, -21.8, -19.4], "ωB97M-V_limited_at_300_°C_by": "a saddle", "ωB97M-V_tunnelling_factor_at_the_highest_saddle": [1.0, 1.0, 1.0, 1.0]}, "doubts": ["Some of these results are doubtful; see the notes after them."], "notes_on_the_results": {"doubts": ["On the potential the singlet saddle's descent towards the reactants stops in a strained form, about 144 kJ/mol over them. The way between the two wasn't sought, so the barrier may be higher."]}, "run_times": ["search over shapes, conformers and spins, with the learned potential OrbMol-v2, 2 runs (8 to 22 atoms): 16 to 219 s each on 4 vCPUs (AMD EPYC).", "ωB97X-D3(BJ) relaxations and vibrations, and single points in four functionals, in PySCF, 2 runs (8 to 22 atoms): 87 to 4,046 s each on 8 vCPUs (AMD EPYC).", "search over shapes, conformers and spins, with the learned potential OrbMol-v2 (30 atoms): 361 s on 16 vCPUs (AMD EPYC).", "ωB97X-D3(BJ) relaxations and vibrations, and single points in four functionals, in PySCF (30 atoms): 7,180 s on 32 vCPUs (AMD EPYC).", "search for a reaction's path, with the learned potential OrbMol-v2, 3 runs (30 atoms): 2,400 to 3,418 s each on 16 vCPUs (AMD EPYC).", "ωB97X-D3(BJ) saddle search and vibrations, and single points in four functionals, in PySCF (30 atoms): 10,858 s on 32 vCPUs (AMD EPYC)."]}